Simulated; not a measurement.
{"formula": "La2Ni3AgSi4", "space_group": "P-4m2", "property": "orbital make-up of the electronic states", "method": {"name": "r²SCAN, with Löwdin's projections of the states", "program": "our DFT code", "known_error": "In our tests on 61 crystals, our DFT code and VASP agreed within 0.05 eV on a centre and 1 point on a share nine times in ten, but another choice of orbitals often changes a share by 10 to 60% of itself, and typically moves a centre by 0.1 eV, or by 0.3 for an early metal's d and 0.7 for a metal's p."}, "notes": ["Our DFT code projects the states on free atoms' orbitals, made orthogonal by Löwdin's method, and our own script averages over energy, so counts and shares are approximate.", "A shell's centre is the mean energy of the middle 80% of its filled states, over all its element's atoms, and its marks are the means around their 10% and 90% points. Its count includes its share of the bonds, so a formally empty shell has one too.", "Energies are from the Fermi level, and states are counted down to −12 eV, or −17 for La 5d and Si 3p. A shell may have gaps between its marks, so its centre is a mean and needn't be a level. Weight in a distant band can pull a mark far out, and the centre too.", "Densities of states are of both spins, and are converged to about 5%, except beside narrow peaks and in dips. Those at the Fermi level are averaged over about 0.1 eV, so beside a steep edge they take in its tail.", "The rest of the states lies in shells that aren't named, such as most elements' outer s, or in no orbital, as between the atoms. Most metals' empty p shells aren't projected on, so their neighbours' counts and shares take in part of that weight.", "The d shell of La is wide enough to take in part of the neighbours' states, so its weight in the filled states and at the Fermi level can be too high.", "The f shell of La is empty in the free atom, so its count is mixed in from other states, and its weight in the filled states and at the Fermi level depends much on the projection."], "values": {"filled_shells": {"La 5d": {"electrons_per_atom": 2.4, "centre_eV": -2.78, "lower_mark_eV": -7.9, "upper_mark_eV": -0.4}, "La 4f": {"electrons_per_atom": 0.2, "centre_eV": -1.96, "lower_mark_eV": -5.6, "upper_mark_eV": -0.3}, "Ni 3d": {"electrons_per_atom": 8.8, "centre_eV": -2.08, "lower_mark_eV": -3.5, "upper_mark_eV": -0.9}, "Ag 4d": {"electrons_per_atom": 9.6, "centre_eV": -5.73, "lower_mark_eV": -6.7, "upper_mark_eV": -4.1}, "Si 3p": {"electrons_per_atom": 3.0, "centre_eV": -3.1, "lower_mark_eV": -7.3, "upper_mark_eV": -0.6}}, "states_at_the_fermi_level_per_eV_per_atom": 0.46, "mean_states_per_eV_per_atom_in_ranges_from_the_fermi_level": {"−1.5 to 0 eV": 0.8, "−0.3 to 0 eV": 0.57, "0 to 0.3 eV": 0.41, "0 to 1.5 eV": 0.33}, "shares_at_the_fermi_level_percent": {"Ni 3d": 31, "Si 3p": 30, "La 5d": 25, "La 4f": 3, "Ag 4d": 2, "the rest": 9}, "states_at_the_fermi_level_per_eV_per_atom_of_its_element": {"La 5d": 0.57, "La 4f": 0.076, "Ni 3d": 0.47, "Ag 4d": 0.098, "Si 3p": 0.34}}, "structure": {"cell": {"a": 4.148, "c": 9.836}, "sites": [["La", "2g", 0, 0.5, 0.2586], ["Ni", "1a", 0, 0, 0], ["Ni", "2g", 0, 0.5, 0.6143], ["Ag", "1b", 0.5, 0.5, 0], ["Si", "1c", 0.5, 0.5, 0.5], ["Si", "1d", 0, 0, 0.5], ["Si", "2g", 0, 0.5, 0.8575]], "relaxed_in": "r²SCAN", "starting_structure": "a guess, made by putting other elements into a known structure and scaling its cell"}, "ground_state": {"method": "r²SCAN", "program": "our DFT code", "energy_above_hull_meV_per_atom": 49, "magnetic_order": "none"}, "notes_on_the_results": {"notes": ["Within 1.5 eV of the Fermi level the density of states, per eV and atom and averaged over about 0.1 eV, is highest (1.12) at the lower end of that range. Within 1.5 eV of the Fermi level it is lowest (0.20) at +1.35 eV."]}, "run_times": {"this_property": ["Our DFT code, r²SCAN single point with density of states (10 atoms, 324 k-points, 1,792-point k-mesh for the density of states): 24 s on 16 vCPUs (AMD EPYC)."]}}